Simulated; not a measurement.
{"formula": "Fr2HgPdCl6", "space_group": "I4/mmm", "property": "effective masses", "method": {"name": "r²SCAN+rVV10 without spin–orbit coupling or phonons, as the bare bands' conductivity masses, averaged over each edge's carriers at 300 K", "program": "The DFT code and BoltzTraP2 26.3.1"}, "notes": ["A carrier's mass is the harmonic mean over directions.", "The distance to the next band is the least at one k-point, among the states within 0.1 eV of the edge.", "Coordinates of k are in the reciprocal axes of the conventional cell.", "The remaining notes are on the crystal's structure and ground state.", "Nearly all the compounds of Fr from which the hull is built are copies of like elements' compounds, so a missing competing phase is likelier than usual.", "In our tests on compounds of Rh, Ir, Pd, Pt or Au with oxygen or a halogen, the gap in r²SCAN+rVV10 was typically 30 to 50% narrower than HSE06's, which may itself be too wide."], "caution": "Some of these results are doubtful; see the notes after them.", "structure": {"cell": {"a": 7.44, "c": 10.671}, "sites": [["Fr", "4d", 0, 0.5, 0.25], ["Hg", "2a", 0, 0, 0], ["Pd", "2b", 0, 0, 0.5], ["Cl", "4e", 0, 0, 0.2203], ["Cl", "8h", 0.2789, 0.2789, 0]], "relaxed_in": "r²SCAN+rVV10", "starting_structure": "a guess, made by putting other elements into another crystal's structure, with its cell estimated from like compounds, by learned potentials and a fit to DFT's volumes"}, "values": {"electron_mass_mₑ": 0.94, "electron_masses_by_direction_mₑ": {"in the ab plane": 2.3, "along c": 0.43}, "electron_density_of_states_mass_mₑ": 2.2, "effective_density_of_conduction_states_at_300_K_per_cm3": 8.3e+19, "conduction_bottom_at": "zone-boundary point k = (0.5, 0.5, 0.5)", "distance_to_the_next_conduction_band_eV": 1.79, "hole_mass_mₑ": 1.1, "hole_masses_by_direction_mₑ": {"in the ab plane": 2.1, "along c": 0.59}, "hole_density_of_states_mass_mₑ": 2.3, "effective_density_of_valence_states_at_300_K_per_cm3": 8.6e+19, "valence_top_at": "near k = (0.03, 0.03, 0.27)", "distance_to_the_next_valence_band_eV": 0.41}, "ground_state": {"method": "r²SCAN+rVV10", "program": "dft", "energy_above_hull_meV_per_atom": 0, "magnetic_order": "none"}, "notes_on_the_results": {"notes": ["The gap of these bands, 1.22 eV, is well under HSE06's with spin–orbit coupling, 2.30, so their edges may be other states than the real ones, or have other shapes."], "on_the_method": {"known_error": "These bands' gap is far from HSE06's, which our tests don't cover, and a light band's mass can then be off by a factor of two or more."}}, "run_times": {"this_property": ["r²SCAN+rVV10 single point with band energies, 2 runs (10 atoms, 3×3×3 k-mesh): 22 s (bands at 1 k-point) and 62 s (bands at 27 k-points) on 4 vCPUs (Intel Xeon).", "r²SCAN+rVV10 single point with band energies, 4 runs (10 atoms, 3×3×3 k-mesh): from 28 s (bands at 320 k-points) to 44 s (bands at 255 k-points) on 16 vCPUs (Intel Xeon), summing to 2.2 min.", "BoltzTraP2, band interpolation and Boltzmann transport (10 atoms, 3 bands, 408 irreducible k-points): 5 s on 4 vCPUs (AMD EPYC).", "Together these used 41 vCPU-minutes."]}}